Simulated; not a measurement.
{"what": "One Xe atom of 25 eV hits bare monoclinic HfO₂(-111), along the normal, as an ion from a plasma would", "aimed_at": "a point 0.1 Å from the highest Hf atom", "series": "Other records change one of the energy, the projectile, the angle, the aim and the surface.", "method": "Born–Oppenheimer dynamics on r²SCAN forces from plane-wave PAW DFT in VASP, at a cutoff of 400 eV, with the PAW files O_GW_new, Hf_sv_GW and Xe_GW, the Γ point, Gaussian smearing of 0.08 eV and no dipole correction. Our script moved the atoms by velocity Verlet, with a varying time step. The slab was relaxed in r²SCAN, to forces of 0.03 eV/Å, and starts at rest, with no thermal or zero-point motion. The Xe arrives as a neutral atom with 25 eV far from the surface, and stands for an ion that has been neutralised on its way in. The atoms at the slab's back are on weak springs, with friction and a mass of at least 16 daltons, so that they take up the shock as a deep solid would. Atoms over 4.6 Å to the side of the first contact have a weaker friction, which takes up what would have spread sideways, unless the projectile has touched them or they're off their sites. Spin-polarised states are tried as atoms come loose. They're also tried every 70 steps while a bond is broken. If a trial's state is lower, and the atom or group that gains the moment is loose, that gets the difference back as motion, having been pulled back by too high a state. Otherwise the difference is lost. Whatever comes clear of the slab is taken out of the cell, and its energy is corrected for the rest of its way by calculating it and the slab apart. The run ends 60 fs after the last atom had 1 eV or was on its way out, or at a limit of time or steps. It goes on for up to 510 fs after the hardest collision while a halogen, or a projectile heavier than He, is driven in and most of the energy is potential, since it may then rebound. If a bond has changed, an atom other than H is over 2 Å from its place, or the slab has gained or lost an atom, it's then relaxed with its back held, which is a sudden quench.", "surface": "The slab was cut from the bulk crystal, with 3 trilayers, of which the lowest is held. Its back is bare and relaxed. For this impact it was thickened by 3.2 Å of its crystal. The cell is Hf₄₈O₉₆, over 131 Å², and 12.0 Å thick. Here only 27 atoms count as its back, and the rest are free.", "known_errors": "This is one trajectory, and no yield or mean. The first collision changes smoothly with the aim and the energy, but what leaves and what damage stays can change wholly with a shift of a few tenths of an Å, as a real surface's vibrations would bring. The surface is undamaged, where one under a plasma is soon disordered. The electrons stay in their ground state, so an ion's neutralisation energy and any heating of the electrons are left out. Along the part of its path that lies no more than 1 Å outside the slab, Lindhard and Scharff's formula puts the projectile's loss to them at 0.1 eV (under 1% of its energy), which is only a rough guide for so slow an atom, and ignores the slab's gap, which should lessen it. The usual cells' sizes and frictions were tested with the learned potential NEP89 and a ZBL repulsion, on 780 impacts of Ar at 25 to 75 eV on 13 surfaces, against cells of about 800 to 1,500 atoms, which for the amorphous ones were wider but no deeper. The projectile's fate was the same in 97%, and the energy that it kept differed by a mean 0.4% of the impact's. Where either cell lost an atom off its top, both lost as many in about 70%. The counts of broken bonds differed by 28% of their mean. This sort of impact hasn't been checked against measurements.", "doubts": ["Some of these results are doubtful; see the notes after them."], "depths": "Depths count down from the host's top, which is the highest atom of its own elements in the slab at rest, outside any loose molecule, and are negative above that. Bonds are judged by distance.", "first_atoms_near_the_line_of_flight_in_r²SCAN": [{"atom": "O", "depth_Å": 0.0, "off_the_line_by_Å": 1.69, "bonded_to": "2 Hf", "its_shortest_bond_Å": 1.97, "Bader_charge_e": -1.19}, {"atom": "Hf", "depth_Å": 0.9, "off_the_line_by_Å": 0.1, "bonded_to": "6 O", "its_shortest_bond_Å": 1.97, "Bader_charge_e": 2.62}, {"atom": "O", "depth_Å": 2.5, "off_the_line_by_Å": 1.15, "bonded_to": "3 Hf", "its_shortest_bond_Å": 2.0, "Bader_charge_e": -1.28}, {"atom": "O", "depth_Å": 2.18, "off_the_line_by_Å": 1.94, "bonded_to": "4 Hf", "its_shortest_bond_Å": 2.11, "Bader_charge_e": -1.36}], "outcome_in_r²SCAN": "The Xe is reflected, and keeps 2.53 eV (10.1% of its energy). Nothing else leaves within 493 fs. No bond is left broken or new.", "the_trajectory_in_r²SCAN": {"fs": 493, "steps": 179, "the_projectile's_greatest_depth_Å": -0.78, "its_closest_approaches_Å": {"Hf": 1.89, "O": 2.21}, "what_came_clear": [{"what": "Xe", "through": "the top", "clear_after_fs": 199, "kinetic_energy_far_away_eV": 2.53, "degrees_from_the_normal": 17, "turned_by_degrees": 163, "cost_of_the_rest_of_its_way_when_taken_out_eV": 0.05}], "greatest_kinetic_energy_of_one_of_the_slab's_atoms_eV": {"O": {"in_the_trajectory": 3.81, "from_a_head-on_collision_of_two_free_atoms": 9.68}, "Hf": {"in_the_trajectory": 14.96, "from_a_head-on_collision_of_two_free_atoms": 24.42}}, "where_the_energy_is_at_the_end_eV": {"the_motion_of_all_that_left": 2.53, "the_motion_of_all_that_stayed": 7.12, "potential_energy": 8.06, "taken_up_by_friction": 7.89, "lost_by_the_total's_error": -0.61}, "some_steps": {"columns": ["fs", "the projectile's depth, Å", "its kinetic energy, eV", "its nearest atom, Å", "the slab's kinetic energy, eV", "the potential energy, eV"], "rows": [[1.3, -3.87, 25.03, "O 4.22", 0.0, -0.03], [11.6, -3.25, 25.06, "O 3.66", 0.0, -0.06], [22.3, -2.6, 24.99, "O 3.11", 0.0, 0.01], [33.0, -1.95, 24.23, "O 2.63", 0.04, 0.73], [43.8, -1.33, 19.35, "Hf 2.24", 0.29, 5.33], [55.7, -0.85, 3.26, "Hf 1.89", 5.52, 16.31], [73.1, -0.87, 1.39, "O 2.41", 16.46, 7.11], [107.8, -1.44, 2.43, "O 3.01", 10.8, 11.71], [140.1, -2.03, 2.57, "O 3.31", 6.74, 15.56], [171.7, -2.62, 2.59, "O 3.74", 6.04, 16.0], [213.7, null, null, null, 7.35, 14.07], [465.7, null, null, null, 7.38, 8.41]]}}, "the_hardest_collision": {"about": "The step with the greatest force on the projectile, before anything had left. Its potential energy counts from the slab at rest and the projectile far away, and is a single point in each method on r²SCAN's structures.", "fs": 55.7, "depth_Å": -0.85, "nearest_atom": "Hf", "distance_Å": 1.89, "r²SCAN_force_eV_per_Å": 50.6, "the_projectile's_kinetic_energy_eV": 3.26, "potential_energy_eV": {"r²SCAN": 16.31, "r²SCAN+rVV10": 16.03, "PBEsol": 15.35, "RPBE": 17.07}, "the_methods'_spread": "1.72 eV, which is 7% of the impact's energy"}, "starting_structure": {"about": "36 atoms at and beneath the first contact, relaxed in r²SCAN. All places are in Cartesian Å, with x and y from the aim, and z from the host's top. The line of flight crosses x = y = 0 at z = -0.90.", "cell": [[11.87, 0.0, 0.0], [-4.945, 11.033, 0.0], [0.0, 0.0, 26.0]], "r²SCAN_gap_on_these_k-points_eV": 4.42, "atoms": ["O 1.43 -0.90 0.00", "O -4.18 2.77 0.00", "O -1.24 1.86 -0.44", "O 4.37 -1.82 -0.44", "O -1.31 -1.90 -0.56", "O 4.96 1.78 -0.56", "O -0.65 5.46 -0.56", "Hf -0.09 -0.03 -0.90", "O 1.19 1.65 -0.96", "O -5.07 -2.03 -0.96", "O 1.32 -3.39 -1.17", "O -4.29 0.29 -1.17", "O 1.98 3.97 -1.17", "Hf -0.04 3.39 -1.18", "Hf -0.70 -3.96 -1.18", "Hf 2.52 -1.72 -1.43", "Hf -3.09 1.96 -1.43", "Hf -3.16 -1.50 -1.48", "Hf 3.10 2.18 -1.48", "O 3.52 0.17 -1.97", "O -2.08 3.85 -1.97", "O -2.74 -3.51 -1.97", "O -1.94 0.07 -2.18", "O 3.67 -3.60 -2.18", "O 0.83 -0.79 -2.50", "O 0.01 3.03 -3.14", "O -0.65 -4.32 -3.14", "O 2.71 2.11 -3.54", "O -3.55 -1.57 -3.54", "O 2.85 -1.68 -3.76", "O -2.75 2.00 -3.76", "O -1.13 -1.82 -4.22", "Hf -2.24 0.02 -4.30", "Hf 0.82 -1.23 -4.49", "O -0.31 0.59 -4.62", "Hf 0.96 2.17 -4.77"]}, "notes_on_the_results": {"doubts": ["The total energy rose by up to 0.61 eV (2% of the impact's energy)."]}, "run_times": ["r²SCAN relaxation in VASP (144 atoms): 2,528 s on 32 vCPUs (Intel Xeon).", "single points of a free atom or molecule in VASP, in several spin states (r²SCAN) (1 atoms): 139 s on 16 vCPUs (AMD EPYC).", "a leg of a r²SCAN trajectory in VASP, 3 runs (145 atoms): 6,458 to 7,408 s each on 32 vCPUs (AMD EPYC, Intel Xeon).", "single points in VASP (r²SCAN, r²SCAN+rVV10, PBEsol, RPBE), 2 runs (144 to 145 atoms): 583 to 798 s each on 32 vCPUs (AMD EPYC, Intel Xeon).", "single points of a free atom or molecule in VASP, in several spin states (r²SCAN, r²SCAN+rVV10, PBEsol, RPBE) (1 atoms): 111 s on 16 vCPUs (AMD EPYC).", "r²SCAN single point in VASP, with Bader's charges by critic2 (144 atoms): 340 s on 32 vCPUs (Intel Xeon)."]}